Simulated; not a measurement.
{"material": "P4₁2₁2 Ti₅Si₄(001) on P4/nmm BaHI(001)", "family": "metals on semiconductors and insulators", "design": {"substrate": "BaHI", "film": "Ti5Si4", "fit": 1}, "method": "One abrupt interface between two stoichiometric slabs in vacuum, at 0 K, with the film strained to the substrate. Indices are on the axes of each space group's standard setting. Each crystal was relaxed beforehand in r²SCAN+rVV10 in VASP. The learned potential PET-MAD ranked its faces and endings, and with D3 chose the arrangement, and but for magnetic metals and some other magnets set the film's thinning and inner displacements and each slab's far face, which DFT holds as they are. r²SCAN+rVV10 in our DFT code (PAW, 480 eV, dipole correction) relaxed up to 6 Å on each side of the interface, and the same atoms of each slab alone, for up to three pairs of endings. The values are those of the pair with the highest work of separation less the cost of its two cuts, which is the potential's less what the bare slabs gain in DFT. Band edges are those of the unstrained bulk crystals in HSE06, plus any spin–orbit shift from r²SCAN in VASP, lined up by the atoms' potentials in each slab's middle, and followed to the interface along any field there.", "check_against_measurements": {"summary": "The barriers were compared with published measurements on 249 pairs, whatever face was measured and with a pair's two barriers related by its measured gap, and were 0.45 eV off for electrons and 0.53 for holes (root mean square), with the largest misses on wide gaps. Their differences between two substrates under one metal beat predicting none, though for electrons only narrowly without the gaps of over 5 eV, but those between two metals on one substrate didn't: they were 0.44 eV off against 0.38, though 70% of those measured at 0.2 eV or more had the right sign. The works were compared with those of 62 pairs, mostly from liquid drops on ceramics or glass and then raised by 28% (the median by which the solid metals' calculated surface energies exceed their liquids' measured surface tensions), and were 0.76 J/m² too high on average, most of all on nitrides, SiC and diamond, and their differences were worse than predicting none (1.04 against 0.54 J/m²). The dipole is unchecked. Where two metals' barriers were calculated to differ by 0.65 eV or more, the measured difference was typically a third of that, so a ranking of metals is the calculation's, and may not hold in real contacts. The 25 electron barriers that were calculated at 0.6 eV or less, with 1.5 eV or more for holes, were 0.5 eV too low on average. About a fifth of the library was added after this comparison: most of its magnets, ordered alloys and semimetals, every crystal of over 24 atoms, and those with Pr, Nd or a noble gas. Eleven electron barriers with those metals, seven of them Cr's, were then 0.77 eV off, or 0.43 without Cr on BN, which was 2.2 eV too low. Three more were stopped unfinished.", "properties": {"electron barrier": {"bar": "missed, with an error in a change of substrate of 0.63 eV, against a bar of 0.40 and 1.31 for predicting no change", "least_change_taken_as_resolved": "0.65 eV"}, "hole barrier": {"bar": "missed, with an error in a change of substrate of 0.80 eV, against a bar of 0.40 and 1.71 for predicting no change", "least_change_taken_as_resolved": "0.8 eV"}}, "failed": {"a barrier's change between two metals on one substrate": "an error of 0.44 eV, against a bar of 0.40 and 0.38 for predicting no change", "work of separation": "an error in a change of 1.04 J/m², against a bar of 0.45 and 0.54 for predicting no change"}}, "known_limit": "Against measurements of liquid metals on crystals with a gap, this method's works of separation did worse than predicting no change. They are those of ideal, clean faces, and can be many times the measured ones, above all on diamond, SiC and nitrides.", "warnings": ["Only those faces of Ti₅Si₄ that have small cells were tried, so it may have one of lower energy.", "Nothing tests how far the two crystals would react in time, or whether this interface could be grown. Other faces, endings or oxygen contents can give very different values."], "substrate": {"formula": "BaHI", "space_group": "P4/nmm", "lattice_lengths_A": [4.715, 4.715, 7.7], "face": "(001)", "cells_in_the_ending": 1, "outer_planes_before_relaxing": "I, Ba at 1.3 Å, H₂ at 2.6 Å", "on_the_relaxed_bare_face": "each element's outermost atom lies at a depth of 0.0 Å for I, 1.4 Å for Ba and 2.7 Å for H", "hse06_gap_eV": 3.49, "r2scan_rvv10_gap_without_spin_orbit_coupling_eV": 3.06, "spin_orbit_coupling_included": true, "bare_ionisation_energy_eV": 6.22, "bare_electron_affinity_eV": 2.73}, "film": {"formula": "Ti5Si4", "space_group": "P4_12_12", "lattice_lengths_A": [6.679, 6.679, 12.144], "face": "(001)", "cells_in_the_ending": 1, "outer_planes_before_relaxing": "Ti, Si₂ at 0.5 Å, Ti₂ at 1.1 Å, Si₂ at 1.8 Å", "on_the_relaxed_bare_face": "each element's outermost atom lies at a depth of 0.0 Å for Si and 0.1 Å for Ti", "note": "The lattice lengths are the unstrained crystal's, and the bare levels the strained film's.", "bare_work_function_eV": 4.41}, "fit": "1 cell of Ti₅Si₄(001) on 2 of BaHI(001), with [010] along [110], in 44.5 Å² and 72 atoms; the film is strained by −0.2% and −0.2% in the plane and +0.2% along its normal", "values": {"electron_barrier_eV": 1.31, "hole_barrier_eV": 2.18, "work_of_separation_J_per_m2": 0.66, "shortest_distance_across_A": 3.02, "interface_dipole_eV": 0.37}, "standard_errors": {"work_of_separation_J_per_m2": 0.01, "electron_barrier_eV": 0.22, "hole_barrier_eV": 0.22, "interface_dipole_eV": 0.18, "shortest_distance_across_A": 0.16}, "definitions": {"electron_barrier_eV": "The substrate's conduction edge less the Fermi level.", "hole_barrier_eV": "The Fermi level less the substrate's valence edge.", "work_of_separation_J_per_m2": "The energy to part the interface into two relaxed slabs, with the film still strained.", "shortest_distance_across_A": "The shortest distance between an atom of the substrate and one of the film.", "interface_dipole_eV": "How far joining raises the film's levels against the substrate's, from where a common vacuum level puts them.", "standard_errors": "Rough allowances for tied endings, a field in a slab, charge in r²SCAN's bands or a semimetal's gap on the k-mesh. They aren't statistical, and leave out the method's own error."}, "search": ["the learned potential PET-MAD, with D3's dispersion, relaxed 30 placings of 3 pairs of endings, and has a work of separation of 0.79 J/m² for this one", "BaHI ends, before relaxing and in one cell of its face, in I, Ba at 1.3 Å, H₂ at 2.6 Å", "Ti₅Si₄ ends, before relaxing and in one cell of its face, in Ti, Si₂ at 0.5 Å, Ti₂ at 1.1 Å, Si₂ at 1.8 Å", "Ti₅Si₄ is chiral, and the search may have laid it in either hand"], "other_endings": ["in the same DFT with Ti₅Si₄ ending in Ti, Ti at 0.4 Å, Si₂ at 0.9 Å, Ti₂ at 1.5 Å, which ranks 0.02 J/m² behind: electron barrier 0.86 eV, hole barrier 2.63 eV, dipole +0.00 eV and work of separation 0.64 J/m², with a bare work function of 3.59 eV for Ti₅Si₄ and Ti–I nearest across (its joined cell's furthest atom, of I, moved 0.49 Å)", "in the same DFT with Ti₅Si₄ ending in Si, Ti at 0.4 Å, Ti at 0.8 Å, Ti at 1.2 Å (the cut goes through a plane of Si₂, and leaves it partly filled, with Si), which ranks 0.03 J/m² behind: electron barrier 0.55 eV, hole barrier 2.94 eV, dipole +0.74 eV and work of separation 0.78 J/m², with a bare work function of 4.02 eV for Ti₅Si₄ and Ti–I nearest across (its joined cell's furthest atom, of I, moved 0.36 Å)", "another pair of endings ties with the first, in this ranking or in the potential's alone, so its values could have come first"], "bonding": "shortest distance across 3.02 Å (Ti–I, the film's atom first); contacts within 1.17 times their covalent radii and 0.7 Å of both atoms' shortest: Ti–I 4.5 per nm² at 3.02–3.05 Å, Si–Ba 4.5 per nm² at 3.43–3.72 Å", "structure": {"cell_A": [[4.715, 4.715, 0.0], [-4.715, 4.715, 0.0], [0.0, 0.0, 48.0]], "symbols": "I Ba H H Ba I I Ba H H Ba I I Ba H H Ba I I Ba H H Ba I I Ba H H Ba I I Ba H H Ba I Ti Ti Si Si Ti Ti Si Si Ti Ti Ti Si Si Ti Ti Si Si Ti Ti Ti Si Si Ti Ti Si Si Ti Ti Ti Si Si Ti Ti Si Si Ti", "substrate_atoms": 36, "positions_from_the_learned_potential_A": [[-2.36, 4.71, 6.98], [-0.0, 2.36, 8.39], [0.0, 9.43, 9.69], [2.35, 2.35, 9.69], [-2.36, 4.72, 11.01], [0.0, 2.36, 12.28], [-2.36, 4.71, 14.73], [0.0, 2.36, 16.02], [0.0, 0.0, 17.35], [2.36, 2.36, 17.35], [-2.36, 4.71, 18.69], [0.0, 2.36, 19.98], [-2.36, 4.71, 22.43], [-0.02, 2.36, 23.68], [-4.7, 4.72, 25.02], [-2.36, 7.06, 25.05], [-2.35, 4.76, 26.35], [-0.19, 2.35, 27.56], [2.36, 4.71, 6.98], [-0.0, 7.07, 8.39], [0.0, 4.71, 9.69], [2.35, 7.07, 9.69], [2.35, 4.72, 11.01], [-0.0, 7.07, 12.28], [2.36, 4.71, 14.73], [-0.0, 7.07, 16.02], [0.0, 4.71, 17.35], [-2.36, 2.36, 17.35], [2.36, 4.71, 18.69], [-0.0, 7.07, 19.98], [2.36, 4.71, 22.43], [0.02, 7.08, 23.69], [-0.01, 4.71, 25.02], [-2.35, 2.37, 24.98], [2.35, 4.69, 26.31], [0.19, 7.09, 27.54], [0.63, 2.41, 41.02], [-0.99, 7.17, 40.44], [-0.8, 4.47, 40.56], [3.88, 5.09, 40.24], [-3.16, 4.82, 39.68], [1.51, 4.79, 39.59], [1.04, 7.15, 38.97], [1.86, 2.41, 38.84], [-0.86, 2.45, 38.58], [-0.88, 5.52, 38.12], [3.84, 3.85, 37.68], [-2.76, 3.9, 37.33], [1.03, 3.88, 37.16], [1.41, 6.23, 36.61], [1.45, 1.48, 36.52], [-0.91, 1.11, 36.01], [-0.9, 6.71, 35.84], [-0.9, 3.9, 35.46], [0.72, 8.61, 35.07], [2.37, 3.9, 34.66], [2.36, 6.71, 34.31], [-2.34, 5.81, 34.11], [0.02, 1.48, 33.6], [0.06, 6.22, 33.54], [0.44, 3.87, 32.93], [-0.48, 8.6, 32.79], [-2.36, 3.8, 32.48], [2.35, 5.51, 32.04], [2.35, 2.41, 31.59], [-0.4, 2.38, 31.25], [0.41, 7.11, 31.19], [0.03, 4.75, 30.49], [-0.04, 0.06, 30.41], [-2.36, 5.0, 30.03], [2.34, 4.4, 29.72], [-2.34, 2.39, 29.63]], "relaxed_positions_A": [[-2.36, 4.71, 6.98], [-0.0, 2.36, 8.39], [0.0, 9.43, 9.69], [2.35, 2.35, 9.69], [-2.36, 4.72, 11.01], [0.0, 2.36, 12.28], [-2.36, 4.71, 14.73], [0.0, 2.36, 16.02], [0.0, 0.0, 17.35], [2.36, 2.36, 17.35], [-2.36, 4.71, 18.69], [0.0, 2.36, 19.98], [-2.36, 4.71, 22.43], [-0.02, 2.36, 23.69], [-4.7, 4.72, 25.01], [-2.36, 7.06, 25.05], [-2.35, 4.76, 26.34], [-0.17, 2.34, 27.59], [2.36, 4.71, 6.98], [-0.0, 7.07, 8.39], [0.0, 4.71, 9.69], [2.35, 7.07, 9.69], [2.35, 4.72, 11.01], [0.0, 7.07, 12.28], [2.36, 4.71, 14.73], [0.0, 7.07, 16.02], [0.0, 4.71, 17.35], [-2.36, 2.36, 17.35], [2.36, 4.71, 18.69], [0.0, 7.07, 19.98], [2.36, 4.71, 22.43], [0.02, 7.07, 23.7], [-0.01, 4.71, 25.01], [-2.35, 2.37, 24.98], [2.36, 4.68, 26.3], [0.17, 7.08, 27.56], [0.62, 2.39, 41.1], [-1.01, 7.15, 40.52], [-0.82, 4.45, 40.64], [3.87, 5.07, 40.32], [-3.17, 4.8, 39.76], [1.49, 4.77, 39.67], [1.02, 7.13, 39.04], [1.84, 2.39, 38.91], [-0.88, 2.43, 38.65], [-0.89, 5.5, 38.19], [3.82, 3.83, 37.76], [-2.78, 3.88, 37.41], [1.01, 3.86, 37.24], [1.4, 6.21, 36.68], [1.43, 1.46, 36.6], [-0.93, 1.09, 36.09], [-0.91, 6.69, 35.91], [-0.92, 3.88, 35.53], [0.71, 8.6, 35.15], [2.37, 3.88, 34.72], [2.36, 6.69, 34.38], [-2.35, 5.8, 34.18], [0.0, 1.47, 33.66], [0.04, 6.21, 33.6], [0.44, 3.86, 33.01], [-0.49, 8.59, 32.86], [-2.37, 3.79, 32.55], [2.34, 5.53, 32.09], [2.34, 2.42, 31.61], [-0.39, 2.41, 31.33], [0.39, 7.13, 31.25], [0.03, 4.76, 30.56], [-0.04, 0.09, 30.49], [-2.35, 4.99, 30.06], [2.34, 4.42, 29.72], [-2.35, 2.39, 29.67]], "largest_force_eV_per_A": 0.02}, "run_times": ["structure search with the learned potential PET-MAD and D3 (72 atoms): 275 s on 16 vCPUs (AMD EPYC).", "r²SCAN+rVV10 potentials and edges of a bulk crystal in our DFT code (6 atoms): 5 s on 16 vCPUs (Intel Xeon).", "HSE06 band edges of a bulk crystal in our DFT code (6 atoms): 8 s on 16 vCPUs (AMD EPYC).", "r²SCAN+rVV10 relaxation of a slab in our DFT code, 7 runs (36 to 72 atoms): 25 to 309 s each on 16 vCPUs (AMD EPYC).", "r²SCAN+rVV10 single point of a slab in our DFT code, 7 runs (36 to 72 atoms): 36 to 219 s each on 16 vCPUs (AMD EPYC, Intel Xeon)."]}